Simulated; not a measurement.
{"formula": "BaTa4O11", "space_group": "R32", "property": "Bader charges", "method": {"name": "r²SCAN, with Bader's analysis of the density", "program": "our DFT code", "known_error": "In our tests on over 100 crystals, our DFT code's and VASP's mean charges of an element differed by 0.01 e in the median, and by about 0.3 e at most, in perchlorates, where our DFT code's match a calculation with all the electrons."}, "notes": ["Sites are numbered by element in the order of the structure's list, and are given only where an element's atoms differ by 0.05 e or more.", "A Bader charge is not an oxidation state: in a salt it's usually smaller, and in an alloy it also counts how the atoms share the space.", "Our own script averages the atoms' charges, and gives any maximum of the density on a bond between two like atoms of a non-metal or metalloid to those atoms.", "The values leave out spin–orbit coupling.", "The remaining notes are on the crystal's structure and ground state.", "In a wide-gap oxide of Ti, V, Nb, Ta, Mo or W, the gap in r²SCAN is typically 0 to 15% below the measured edge of absorption, by our tests.", "With spin–orbit coupling a gap in r²SCAN is usually too narrow, so it needn't be nearer the real one than the gap without."], "structure": {"cell": {"a": 6.284, "c": 36.979}, "sites": [["Ba", "6c", 0, 0, 0.0771], ["Ta", "6c", 0, 0, 0.2493], ["Ta", "9d", 0.6266, 0, 0], ["Ta", "9e", 0.3565, 0, 0.5], ["O", "6c", 0, 0, 0.1556], ["O", "6c", 0, 0, 0.3431], ["O", "9d", 0.2467, 0, 0], ["O", "9e", 0.7564, 0, 0.5], ["O", "18f", 0.034, 0.7648, 0.2816], ["O", "18f", 0.043, 0.2718, 0.7819]], "relaxed_in": "r²SCAN", "starting_structure": "a guess, made by putting other elements into another crystal's structure, and relaxing or resizing it with learned potentials"}, "values": {"mean_charges_e": {"Ba": 1.65, "Ta": 3.05, "O": -1.26}, "charges_of_unlike_sites_e": {"O1": -1.29, "O2": -1.24, "O3": -1.28, "O4": -1.23, "O5": -1.26, "O6": -1.26}, "mean_basin_volumes_Å3": {"Ba": 23.1, "Ta": 8.9, "O": 13.4}}, "ground_state": {"method": "r²SCAN", "program": "our DFT code", "energy_above_hull_meV_per_atom": 2, "magnetic_order": "none"}, "notes_on_the_results": {"notes": ["The basins leave out 2% of the cell, where the density is under 0.001 electrons per bohr³."]}, "run_times": {"this_property": ["Our DFT code, r²SCAN single point with Bader charges (32 atoms, 100 k-points): 22 s on 16 vCPUs (AMD EPYC)."]}}